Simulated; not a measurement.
{"subject": "Segregation of Ru to the Σ9 (114)[1-10] symmetric tilt boundary of Ir (fcc)", "series": ["Guests at the Σ9 (114)[1-10] symmetric tilt boundary of Ir (fcc), in which the guest changes", "Ru at the grain boundaries of Ir (fcc), in which the boundary changes", "Ru at the Σ9 (114)[1-10] symmetric tilt boundary of fcc metals, in which the host changes"], "method": "Plane-wave PAW r²SCAN, at a cutoff of 570 eV, with no spin–orbit coupling, zero-point energy or entropy. The periodic cell has 200 sites and one guest for every 1.25 nm² of the boundary, 10.9 Å from its images. Its size is fixed, and its second boundary, whose atoms are held, is 11.6 Å away. The learned potential PET-MAD proposed forms at the boundary from 31 starts. r²SCAN relaxed 11 of those forms, mostly the likeliest to be lowest. The perfect crystal, in a cell of 108 sites, was searched likewise. The starts had the guest both on sites and in holes, and an atom that it replaces goes to the perfect crystal. A guest beside a vacancy wasn't tried, and a large one may lie lower there. Relaxations ran to 0.015 eV/Å, looser than the program's default, on 4 k-points with a Gaussian smearing of 0.25 eV. Each energy is a single point on 21 k-points, at a smearing of 0.15 eV, with a search for lower electronic states, extrapolated to no smearing. In those the program solves a few k-points and interpolates to the rest, which isn't its default, and the search's trials take a coarser mesh. The other cells' meshes are about as dense. The other methods are such single points on r²SCAN's lowest structures, scaled to their own volume of Ir: PBEsol (360 eV, lengths × 0.9959) and RPBE (360 eV, lengths × 1.011). Neighbours are an element's atoms up to 1.25 times as far as its nearest. A segregation energy is a form's energy less that of the guest's lowest form in the perfect crystal, so a negative one means that the boundary binds it. Whether the guest would dissolve or precipitate isn't tested.", "known_errors": "In our tests on 14 cases in metals, twice the area moved the lowest segregation energy by 0.04 eV on average (6% of the mean size, and at most 0.20 eV), and the change in the work of separation by 0.05 eV on average (5% of the mean size, and at most 0.39 eV). Harder searches on other potentials found a form over 0.05 eV lower, in the bulk or at the boundary, in none of 40 random cases, and on the faces in 1 of 40.", "lab_check": "This sort missed its lab check, of segregation energies in metals. Differences between guests' enthalpies in one metal were off by 0.43 eV, or 139% of their measured size. The median of three of our higher-energy boundaries stood for a polycrystal. Ours is the lowest site's energy at 0 K, while a measurement is made hot, and averages over many sites.", "clean_boundary": {"method": "r²SCAN", "crystal": "fcc", "sigma": 9, "disorientation_deg": 38.94, "energy_J_m2": 1.63, "excess_volume_A": 0.31, "work_of_separation_J_m2": 4.76, "roomiest_hole_radius_A": 2.07, "roomiest_hole_radius_in_the_bulk_A": 1.92, "repeat_in_coincidence_cells": 1, "found_by": "A search of 18,417 trials on interatomic potentials, ranked by the learned PET-MAD, varied the grains' slide, the boundary's number of atoms and its repeat, at the crystal's composition. r²SCAN relaxed the lowest candidates, and this is the lowest of those that ended soundly, or the simplest that ties with it. Another form lies within 3% of its energy."}, "in_the_perfect_crystal": [{"form": "in place of Ir", "r²SCAN": {"site_without_the_guest": {"neighbours": "12 Ir at a mean 2.72 Å", "Voronoi_volume_A3": 14.2}, "guest_to_neighbours_A": {"Ir": [2.71, 2.71, 2.71, 2.71, 2.71, 2.71, 2.71, 2.71, 2.71, 2.71, 2.71, 2.71]}, "guest_Voronoi_volume_A3": 14.0, "largest_move_of_the_host_A": 0.01, "guest_Bader_charge_e": 0.38}}], "at_the_boundary": [{"form": "in place of Ir, 3.1 Å from the plane", "such_places_per_nm2": 3.19, "r²SCAN": {"site_without_the_guest": {"neighbours": "12 Ir at a mean 2.72 Å", "Voronoi_volume_A3": 14.3}, "guest_to_neighbours_A": {"Ir": [2.68, 2.68, 2.69, 2.7, 2.7, 2.7, 2.7, 2.73, 2.73, 2.73, 2.74, 2.74]}, "guest_Voronoi_volume_A3": 14.1, "largest_move_of_the_host_A": 0.02, "guest_Bader_charge_e": 0.39, "segregation_energy_eV": 0.0}}, {"form": "in place of Ir, 1.7 Å from the plane", "such_places_per_nm2": 3.19, "r²SCAN": {"site_without_the_guest": {"neighbours": "12 Ir at a mean 2.73 Å", "Voronoi_volume_A3": 14.3}, "guest_to_neighbours_A": {"Ir": [2.6, 2.6, 2.66, 2.68, 2.69, 2.71, 2.71, 2.72, 2.72, 2.82, 2.82, 2.86]}, "guest_Voronoi_volume_A3": 14.1, "largest_move_of_the_host_A": 0.05, "guest_Bader_charge_e": 0.4, "segregation_energy_eV": 0.01}}, {"form": "in place of Ir, 0.9 Å from the plane", "such_places_per_nm2": 3.19, "r²SCAN": {"site_without_the_guest": {"neighbours": "10 Ir at a mean 2.71 Å", "Voronoi_volume_A3": 15.4}, "guest_to_neighbours_A": {"Ir": [2.66, 2.66, 2.68, 2.68, 2.7, 2.7, 2.72, 2.72, 2.72, 2.73, 3.32, 3.32]}, "guest_Voronoi_volume_A3": 15.2, "largest_move_of_the_host_A": 0.05, "guest_Bader_charge_e": 0.39, "segregation_energy_eV": 0.02}}, {"form": "in place of Ir, 3.7 Å from the plane (the tightest site)", "such_places_per_nm2": 3.19, "r²SCAN": {"site_without_the_guest": {"neighbours": "12 Ir at a mean 2.71 Å", "Voronoi_volume_A3": 14.1}, "guest_to_neighbours_A": {"Ir": [2.62, 2.62, 2.62, 2.71, 2.71, 2.71, 2.72, 2.72, 2.75, 2.75, 2.77, 2.77]}, "guest_Voronoi_volume_A3": 13.9, "largest_move_of_the_host_A": 0.02, "guest_Bader_charge_e": 0.37, "segregation_energy_eV": 0.03}}, {"form": "in place of Ir, 2.2 Å from the plane (the roomiest site)", "such_places_per_nm2": 3.19, "r²SCAN": {"site_without_the_guest": {"neighbours": "11 Ir at a mean 2.76 Å", "Voronoi_volume_A3": 15.8}, "guest_to_neighbours_A": {"Ir": [2.7, 2.7, 2.71, 2.71, 2.71, 2.72, 2.72, 2.73, 2.76, 2.76, 3.0]}, "guest_Voronoi_volume_A3": 15.6, "largest_move_of_the_host_A": 0.03, "guest_Bader_charge_e": 0.41, "segregation_energy_eV": 0.06}}, {"form": "in place of Ir, 3.0 Å from the plane", "such_places_per_nm2": 3.19, "r²SCAN": {"site_without_the_guest": {"neighbours": "11 Ir at a mean 2.68 Å", "Voronoi_volume_A3": 14.2}, "guest_to_neighbours_A": {"Ir": [2.55, 2.62, 2.62, 2.63, 2.63, 2.67, 2.67, 2.71, 2.71, 2.71, 2.8]}, "guest_Voronoi_volume_A3": 14.0, "largest_move_of_the_host_A": 0.02, "guest_Bader_charge_e": 0.38, "segregation_energy_eV": 0.07}}], "lowest_form": {"segregation_energy_eV": {"r²SCAN": 0.0, "PBEsol": 0.0, "RPBE": 0.0}, "agreement": "In r²SCAN, PBEsol and RPBE the value is within 0.05 eV of zero."}, "cohesion": {"method": "The cell is parted at the weakest cut that was found for the clean boundary (others may be as weak) by 13 Å of vacuum, with a dipole correction, and relaxed. The change in the work of separation is the guest's energy on the faces less that in its lowest form at the boundary (Rice and Wang's measure), so a positive one strengthens it and a negative one embrittles it. This is ideal brittle parting, with no plasticity, and it matters only as far as the guest gathers there. r²SCAN relaxed 3 of the potential's forms on the faces.", "lab_check": "This sort passed its lab check, of the sign of a guest's effect on cohesion in metals. Most of those measurements are loose, and the size of the change is unchecked.", "doubts": ["Some of these results are doubtful; see the notes after them."], "with_the_guest_in_its_lowest_form_on_or_just_under_either_face": {"form": "in place of Ir, 2.2 Å beneath the outermost plane of a face", "r²SCAN": {"site_without_the_guest": {"neighbours": "11 Ir at a mean 2.66 Å", "Voronoi_volume_A3": 13.9}, "guest_to_neighbours_A": {"Ir": [2.56, 2.56, 2.6, 2.65, 2.65, 2.66, 2.66, 2.67, 2.67, 2.71, 2.71]}, "guest_Voronoi_volume_A3": 13.7, "largest_move_of_the_host_A": 0.03, "guest_Bader_charge_e": 0.48, "change_in_work_function_eV": -0.01, "segregation_energy_eV": -0.11}, "change_in_work_of_separation_eV_per_guest": {"r²SCAN": -0.11, "PBEsol": -0.1, "RPBE": -0.1}, "at_this_coverage": {"r²SCAN": {"J_m2": -0.01, "percent_of_the_clean_work": -0.3}}, "agreement": "The methods agree on the sign. In r²SCAN, PBEsol and RPBE it lowers the work of separation of the boundary. They span 0.01 eV, or 9% of the largest."}, "with_the_guest_left_where_that_cut_finds_it": "That cut misses the guest, which stays 3.3 Å under a face.", "notes_on_the_results": {"doubts": ["The parted cell's thin grains or its second boundary changed as it relaxed. "]}}, "structure": {"about": "The lowest form at the boundary, relaxed in r²SCAN, in Å, from the guest outwards. The boundary is normal to z.", "cell": [[10.875, 0.0, 0.0], [5.438, 11.535, 0.0], [0.0, 0.0, 23.283]], "atoms": "Ru 0.00 0.00 0.00; Ir -1.36 -1.90 1.30; Ir 1.36 -1.90 1.30; Ir -1.35 0.66 2.23; Ir 1.36 0.66 2.23; Ir 0.00 -2.50 -1.02; Ir -2.70 0.01 -0.01; Ir 2.70 0.01 -0.01; Ir -1.35 1.93 -1.38; Ir 1.35 1.93 -1.38; Ir 0.00 2.58 0.91; Ir -1.35 -0.59 -2.31; Ir 1.36 -0.59 -2.31; Ir -2.72 -2.51 -1.04; Ir 2.72 -2.51 -1.04; Ir -2.71 2.59 0.91; Ir 2.72 2.59 0.91; Ir 0.00 1.34 -3.63; Ir 0.00 -2.07 3.68; Ir 0.00 2.27 3.88; Ir 1.36 -4.46 0.10; Ir -1.36 -4.46 0.11; Ir -4.08 -1.91 1.30; Ir 4.08 -1.91 1.30; Ir 1.36 4.45 -0.62; Ir -1.36 4.45 -0.62; Ir -4.08 0.66 2.24; Ir 4.08 0.66 2.24; Ir -4.08 1.93 -1.39; Ir 4.08 1.93 -1.39; Ir -4.08 -0.59 -2.32; Ir 4.08 -0.59 -2.32; Ir -2.72 1.34 -3.63; Ir 2.72 1.34 -3.63; Ir 0.00 -1.27 -4.56; Ir 1.36 -3.19 -3.32; Ir -1.36 -3.19 -3.32; Ir 0.00 3.86 -2.90; Ir -2.72 -2.07 3.68; Ir 2.72 -2.07 3.68; Ir 1.36 0.01 4.90; Ir -1.36 0.01 4.90; Ir -1.36 -4.19 2.66; Ir 1.36 -4.19 2.66; Ir -2.72 2.27 3.89; Ir 2.72 2.27 3.89; Ir 5.44 0.01 -0.01; Ir 0.00 5.23 1.49; Ir 2.72 -1.27 -4.57; Ir -2.72 -1.27 -4.57; Ir 0.00 -5.15 -2.07; Ir -2.72 3.87 -2.91; Ir 2.72 3.87 -2.91; Ir 1.36 4.58 3.62; Ir -1.36 4.58 3.62; Ir -1.36 0.66 -5.80; Ir 1.36 0.66 -5.80; Ir -4.08 -4.46 0.11; Ir 4.08 4.45 -0.62; Ir -5.44 -2.51 -1.04; Ir 2.72 5.23 1.49; Ir -2.72 5.23 1.49; Ir 5.44 2.59 0.91; Ir -4.08 -3.20 -3.32; Ir 2.72 -5.14 -2.07; Ir -2.72 -5.14 -2.07; Ir 1.36 3.21 -5.14; Ir -1.36 3.21 -5.14; Ir 4.08 0.01 4.90; Ir -4.08 0.01 4.90; Ir -4.08 -4.19 2.66; Ir 5.44 1.34 -3.64; Ir 1.36 -2.69 5.99; Ir -1.36 -2.69 5.99; Ir 0.00 1.78 6.50; Ir 0.00 -4.73 4.82; Ir 0.00 -3.85 -5.64; Ir -5.44 -2.07 3.68; Ir 5.44 2.27 3.89; Ir 4.08 4.58 3.62; Ir -4.08 0.66 -5.80; Ir 4.08 0.66 -5.80; Ir 1.36 -1.81 -6.82; Ir -1.36 -1.81 -6.82; Ir -5.44 -1.27 -4.57; Ir 2.72 1.78 6.50; Ir -2.72 1.78 6.50; Ir 0.00 4.34 5.83; Ir 5.44 3.86 -2.91; Ir -2.72 -4.73 4.82; Ir 2.72 -4.73 4.82; Ir 4.08 3.21 -5.14; Ir 0.00 -0.77 7.29; Ir -1.36 -5.77 -4.35; Ir 1.36 -5.77 -4.35; Ir 2.72 -3.85 -5.64; Ir -2.72 -3.85 -5.64; Ir 5.44 5.23 1.49; Ir -4.08 -2.69 5.99; Ir 4.08 -2.69 5.99; Ir 2.72 4.34 5.83; Ir -2.72 4.34 5.83; Ir -5.44 -5.14 -2.07; Ir 2.72 -0.77 7.29; Ir -2.72 -0.77 7.29; Ir 0.00 0.42 -8.02; Ir -6.80 -4.46 0.11; Ir 6.80 4.45 -0.62; Ir 4.08 -1.81 -6.82; Ir -4.08 -1.81 -6.82; Ir -6.80 -3.20 -3.32; Ir -4.08 -5.77 -4.35; Ir 1.36 2.72 -7.75; Ir -1.36 2.72 -7.75; Ir 0.00 4.99 -6.74; Ir -6.80 -4.19 2.66; Ir 2.72 0.42 -8.02; Ir -2.72 0.42 -8.02; Ir 5.44 1.78 6.50; Ir -5.44 -4.73 4.82; Ir -5.44 -3.85 -5.64; Ir 2.72 4.99 -6.74; Ir -2.72 4.99 -6.74; Ir 1.36 3.65 8.00; Ir -1.36 3.65 8.00; Ir 1.36 1.13 8.74; Ir -1.36 1.13 8.74; Ir 1.36 -5.27 7.07; Ir -1.36 -5.27 7.07; Ir 6.80 4.58 3.62; Ir 0.00 -3.34 8.32; Ir 5.44 4.34 5.83; Ir 6.79 3.21 -5.14; Ir -5.44 -0.77 7.29; Ir 4.08 2.72 -7.75; Ir -4.08 2.72 -7.75; Ir 1.36 -4.47 -7.96; Ir -1.36 -4.47 -7.96; Ir 0.00 -2.35 -8.98; Ir 2.72 -3.34 8.32; Ir -2.72 -3.34 8.32; Ir 2.72 -2.35 -8.98; Ir -2.72 -2.35 -8.98; Ir 5.44 0.42 -8.02; Ir 4.08 3.65 8.00; Ir 4.08 1.13 8.74; Ir -4.08 1.13 8.74; Ir -4.08 -5.27 7.07; Ir 1.36 -1.40 9.57; Ir -1.36 -1.40 9.57; Ir -6.80 -5.77 -4.35; Ir 5.44 4.99 -6.74; Ir -4.08 -4.47 -7.96; Ir 1.36 -0.24 -10.15; Ir -1.36 -0.24 -10.15; Ir 0.00 4.32 -9.40; Ir -5.44 -3.34 8.32; Ir 4.08 -1.40 9.57; Ir -4.08 -1.40 9.57; Ir 0.00 3.06 10.25; Ir 2.72 4.32 -9.40; Ir -2.72 4.32 -9.40; Ir -5.44 -2.35 -8.98; Ir 0.00 5.59 9.32; Ir 4.08 -0.24 -10.15; Ir -4.08 -0.24 -10.15; Ir 0.00 0.54 11.02; Ir 2.72 3.06 10.25; Ir -2.72 3.06 10.25; Ir 1.36 2.40 -10.73; Ir -1.36 2.40 -10.73; Ir 6.80 3.65 8.00; Ir -6.80 -5.27 7.07; Ir 2.72 5.59 9.32; Ir -2.72 5.59 9.32; Ir 0.00 -4.63 -10.33; Ir 2.72 0.54 11.02; Ir -2.72 0.54 11.02; Ir -6.80 -4.47 -7.96; Ir 1.36 -4.02 10.60; Ir -1.36 -4.02 10.60; Ir 2.72 -4.63 -10.33; Ir -2.72 -4.63 -10.33; Ir 5.44 4.32 -9.40; Ir 0.00 -2.08 -11.53; Ir 4.08 2.40 -10.73; Ir -4.08 2.40 -10.73; Ir 5.44 3.06 10.25; Ir 2.72 -2.08 -11.53; Ir -2.72 -2.08 -11.53; Ir -4.08 -4.02 10.60; Ir 5.44 5.59 9.32; Ir 5.44 0.54 11.02; Ir -5.44 -4.63 -10.33; Ir 1.36 4.99 11.63; Ir -1.36 4.99 11.63; Ir -5.44 -2.08 -11.53; Ir -6.80 -4.02 10.60; Ir 4.08 4.99 11.63; Ir 6.80 4.99 11.63"}, "run_times": ["relaxations with the learned potential PET-MAD, which propose the guest's sites, 3 runs (108 to 200 atoms): 188 to 249 s each on 16 vCPUs (AMD EPYC).", "r²SCAN relaxation, 4 runs (108 to 109 atoms): 135 to 591 s each on 8 vCPUs (AMD EPYC).", "r²SCAN single point, with a search for lower electronic states, in the DFT code (108 atoms): 302 s on 16 vCPUs (AMD EPYC).", "r²SCAN single point, with a search for lower electronic states, in the DFT code, 3 runs (108 to 200 atoms): 52 to 125 s each on one H200.", "PBEsol stresses of the perfect crystal, for its lattice, in the DFT code (1 atoms): 5 s on 16 vCPUs (AMD EPYC).", "PBEsol single point, with a search for lower electronic states, in the DFT code, 2 runs (108 atoms): 196 to 259 s each on 8 vCPUs (AMD EPYC).", "RPBE stresses of the perfect crystal, for its lattice, in the DFT code (1 atoms): 5 s on 16 vCPUs (AMD EPYC).", "RPBE single point, with a search for lower electronic states, in the DFT code, 2 runs (108 atoms): 175 to 401 s each on 8 vCPUs (AMD EPYC).", "r²SCAN relaxation, 2 runs (200 atoms): 14 to 30 s each on one H200.", "r²SCAN relaxation, 12 runs (200 atoms): 308 to 1,075 s each on 16 vCPUs (AMD EPYC, Intel Xeon).", "r²SCAN single point, with a search for lower electronic states, in the DFT code, 5 runs (200 atoms): 1,041 to 3,204 s each on 32 vCPUs (AMD EPYC, Intel Xeon).", "r²SCAN single point, with a search for lower electronic states, in the DFT code, 3 runs (200 atoms): 85 to 159 s each on one H100.", "PBEsol single point, with a search for lower electronic states, in the DFT code, 5 runs (200 atoms): 34 to 53 s each on one H100.", "RPBE single point, with a search for lower electronic states, in the DFT code, 5 runs (200 atoms): 31 to 50 s each on one H100.", "r²SCAN relaxation, 3 runs (200 atoms): 305 to 609 s each on 32 vCPUs (AMD EPYC, Intel Xeon 6975P-C).", "r²SCAN relaxation (200 atoms): 33 s on one H100."]}